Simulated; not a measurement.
{"material": "P2₁/m ZrTe₃(001) on I-42d SiO₂(100)", "family": "metals on semiconductors and insulators", "design": {"substrate": "SiO2 I-42d", "film": "ZrTe3", "fit": 1}, "method": "One abrupt interface between two stoichiometric slabs in vacuum, at 0 K, with the film strained to the substrate. Indices are on the axes of each space group's standard setting. Each crystal was relaxed beforehand in r²SCAN+rVV10 in VASP. The learned potential PET-MAD ranked its faces and endings, and with D3 chose the arrangement, and but for magnetic metals and some other magnets set the film's thinning and inner displacements and each slab's far face, which DFT holds as they are. r²SCAN+rVV10 in our DFT code (PAW, 480 eV, dipole correction) relaxed up to 6 Å on each side of the interface, and the same atoms of each slab alone, for up to three pairs of endings. The values are those of the pair with the highest work of separation less the cost of its two cuts, which is the potential's less what the bare slabs gain in DFT. That pair's bare substrate is then looked up in a table, made once beforehand, of the slabs that this library's calculations relaxed for the same cut of that face. The lowest in the same cell and on the same k-mesh is taken, unless one on another mesh, or in a smaller cell that tiles this one, is clearly lower. Any with more paired anions is passed over. The table's slab is run as it stands, in this cell and on this k-mesh, and here it's 1.07 J/m² lower than the search's own. So the work of separation, the substrate's bare levels and the dipole are that slab's. The bare film is the search's own, and may not be its lowest. The film is then joined to that slab again, as it is wherever under 0.5 J/m² of work is left. On that build the new cell ends 0.49 J/m² below the first, so it's reported, and its positions from the learned potential are that placing's. The single points of both bare slabs are then that build's too, as are the bulk runs that line the slabs up. HSE06's edges are from an earlier build, and keep the places that they have there against the middle of r²SCAN+rVV10's gap. Band edges are those of the unstrained bulk crystals in HSE06, plus any spin–orbit shift, lined up by the atoms' potentials in each slab's middle, and followed to the interface along any field there.", "check_against_measurements": {"summary": "The barriers were compared with published measurements on 249 pairs, whatever face was measured and with a pair's two barriers related by its measured gap, and were 0.45 eV off for electrons and 0.53 for holes (root mean square), with the largest misses on wide gaps. Their differences between two substrates under one metal beat predicting none, though for electrons only narrowly without the gaps of over 5 eV, but those between two metals on one substrate didn't: they were 0.44 eV off against 0.38, though 70% of those measured at 0.2 eV or more had the right sign. The works were compared with those of 62 pairs, mostly from liquid drops on ceramics or glass and then raised by 28% (the median by which the solid metals' calculated surface energies exceed their liquids' measured surface tensions), and were 0.76 J/m² too high on average, most of all on nitrides, SiC and diamond, and their differences were worse than predicting none (1.04 against 0.54 J/m²). The dipole is unchecked. Where two metals' barriers were calculated to differ by 0.65 eV or more, the measured difference was typically a third of that, so a ranking of metals is the calculation's, and may not hold in real contacts. The 25 electron barriers that were calculated at 0.6 eV or less, with 1.5 eV or more for holes, were 0.5 eV too low on average. About a fifth of the library was added after this comparison: most of its magnets, ordered alloys and semimetals, every crystal of over 24 atoms, and those with Pr, Nd or a noble gas. Eleven electron barriers with those metals, seven of them Cr's, were then 0.77 eV off, or 0.43 without Cr on BN, which was 2.2 eV too low. Three more were stopped unfinished.", "properties": {"electron barrier": {"bar": "missed, with an error in a change of substrate of 0.63 eV, against a bar of 0.40 and 1.31 for predicting no change", "least_change_taken_as_resolved": "0.65 eV"}, "hole barrier": {"bar": "missed, with an error in a change of substrate of 0.80 eV, against a bar of 0.40 and 1.71 for predicting no change", "least_change_taken_as_resolved": "0.8 eV"}}, "failed": {"a barrier's change between two metals on one substrate": "an error of 0.44 eV, against a bar of 0.40 and 0.38 for predicting no change", "work of separation": "an error in a change of 1.04 J/m², against a bar of 0.45 and 0.54 for predicting no change"}}, "known_limit": "Against measurements of liquid metals on crystals with a gap, this method's works of separation did worse than predicting no change. They are those of ideal, clean faces, and can be many times the measured ones, above all on diamond, SiC and nitrides. Our DFT code often warns that a k-mesh, which is shifted off Γ, lacks the crystal's symmetry. For 107 bulk crystals with that warning, the HSE06 gaps were within 0.1 eV of VASP's. Its effect on the slabs is untested.", "warnings": ["Nothing tests how far the two crystals would react in time, or whether this interface could be grown. Other faces, endings or oxygen contents can give very different values."], "caution": "Some of these results are doubtful; see the notes after them.", "substrate": {"formula": "SiO2", "space_group": "I-42d", "lattice_lengths_A": [4.886, 4.886, 7.298], "face": "(100)", "cells_in_the_ending": 1, "outer_planes_before_relaxing": "O, O at 0.7 Å, Si₂ at 1.2 Å, O at 1.7 Å (the cut goes through a plane of O₂, and leaves it partly filled, with O)", "on_the_relaxed_bare_face": "each element's outermost atom lies at a depth of 0.0 Å for O and 1.0 Å for Si", "hse06_gap_eV": 7.83, "r2scan_rvv10_gap_without_spin_orbit_coupling_eV": 6.54, "spin_orbit_coupling_included": false, "bare_ionisation_energy_eV": 9.75, "bare_electron_affinity_eV": 1.93}, "film": {"formula": "ZrTe3", "space_group": "P2_1/m", "lattice_lengths_A": [5.916, 3.972, 10.22], "face": "(001)", "cells_in_the_ending": 1, "outer_planes_before_relaxing": "Te₂, Zr at 1.7 Å, Te at 2.9 Å", "on_the_relaxed_bare_face": "each element's outermost atom lies at a depth of 0.0 Å for Te and 1.7 Å for Zr", "note": "The lattice lengths are the unstrained crystal's, and the bare levels the strained film's.", "bare_work_function_eV": 4.95}, "fit": "3 cells of ZrTe₃(001) on 2 of SiO₂(100), with [1-10] along [001], in 71.3 Å² and 144 atoms; the film is strained by +3.7% and −2.5% in the plane and −0.3% along its normal", "values": {"electron_barrier_eV": 3.03, "hole_barrier_eV": 4.8, "work_of_separation_J_per_m2": 0.18, "shortest_distance_across_A": 3.45, "interface_dipole_eV": -0.0}, "standard_errors": {}, "definitions": {"electron_barrier_eV": "The substrate's conduction edge less the Fermi level.", "hole_barrier_eV": "The Fermi level less the substrate's valence edge.", "work_of_separation_J_per_m2": "The energy to part the interface into two relaxed slabs, with the film still strained.", "shortest_distance_across_A": "The shortest distance between an atom of the substrate and one of the film.", "interface_dipole_eV": "How far joining raises the film's levels against the substrate's, from where a common vacuum level puts them."}, "search": ["the learned potential PET-MAD, with D3's dispersion, relaxed 32 placings, and has a work of separation of 0.85 J/m² for the first joined cell, against its own bare slabs", "SiO₂ ends, before relaxing and in one cell of its face, in O, O at 0.7 Å, Si₂ at 1.2 Å, O at 1.7 Å (the cut goes through a plane of O₂, and leaves it partly filled, with O)", "ZrTe₃ ends, before relaxing and in one cell of its face, in Te₂, Zr at 1.7 Å, Te at 2.9 Å"], "other_endings": [], "bonding": "shortest distance across 3.45 Å (Te–O, the film's atom first); contacts within 1.17 times their covalent radii and 0.7 Å of both atoms' shortest: none", "structure": {"cell_A": [[0.0, 7.298, 0.0], [-9.771, 0.0, 0.0], [0.0, 0.0, 51.84]], "symbols": "O O Si Si O O O O Si Si O O O O Si Si O O O O Si Si O O O O Si Si O O O O Si Si O O O O Si Si O O O O Si Si O O O O Si Si O O O O Si Si O O O O Si Si O O O O Si Si O O O O Si Si O O O O Si Si O O O O Si Si O O O O Si Si O O Te Te Zr Te Te Zr Te Te Te Te Zr Te Te Zr Te Te Te Te Zr Te Te Zr Te Te Te Te Zr Te Te Zr Te Te Te Te Zr Te Te Zr Te Te Te Te Zr Te Te Zr Te Te", "substrate_atoms": 96, "positions_from_the_learned_potential_A": [[-0.8, 0.76, 6.82], [-3.82, 2.74, 7.49], [-5.05, 1.63, 7.87], [-2.72, 3.28, 8.45], [-1.26, 2.75, 8.6], [-3.02, 4.59, 9.27], [-4.34, 1.02, 9.25], [-1.14, 6.36, 9.93], [-2.4, 5.53, 10.48], [-9.73, 0.05, 10.44], [-3.59, 6.47, 10.97], [-0.53, 0.91, 11.68], [-1.92, 4.55, 11.67], [-3.66, 2.74, 12.38], [0.0, 1.82, 12.9], [-2.44, 3.65, 12.9], [-1.22, 2.74, 13.43], [-2.97, 4.56, 14.13], [-4.36, 0.91, 14.13], [-1.22, 6.39, 14.82], [-2.44, 5.47, 15.35], [-4.89, 0.0, 15.35], [-3.66, 6.39, 15.87], [-0.53, 0.91, 16.57], [-1.92, 4.56, 16.57], [-3.66, 2.74, 17.26], [0.0, 1.82, 17.79], [-2.44, 3.65, 17.79], [-1.22, 2.74, 18.32], [-2.97, 4.56, 19.01], [-4.36, 0.91, 19.01], [-1.22, 6.39, 19.71], [-2.44, 5.47, 20.23], [-4.89, 0.0, 20.23], [-3.66, 6.39, 20.73], [-0.29, 0.98, 21.48], [-2.18, 4.44, 21.43], [-2.94, 2.13, 22.53], [-9.38, 1.81, 22.68], [-2.0, 3.46, 22.68], [-0.42, 3.18, 22.76], [-2.4, 4.12, 24.12], [-4.89, 1.16, 24.14], [-1.12, 6.22, 23.19], [-2.33, 5.73, 24.22], [-5.24, 6.89, 24.26], [-3.83, 6.19, 23.96], [-1.55, 6.49, 25.48], [-5.68, 0.76, 6.82], [-8.7, 2.74, 7.49], [-0.17, 1.63, 7.87], [-7.6, 3.28, 8.45], [-6.15, 2.75, 8.6], [-7.91, 4.59, 9.27], [-9.23, 1.02, 9.25], [-6.03, 6.36, 9.93], [-7.28, 5.53, 10.48], [-4.84, 0.05, 10.44], [-8.48, 6.47, 10.97], [-5.41, 0.91, 11.68], [-6.8, 4.55, 11.67], [-8.55, 2.74, 12.38], [-4.89, 1.82, 12.9], [-7.33, 3.65, 12.9], [-6.11, 2.74, 13.43], [-7.86, 4.56, 14.13], [-9.24, 0.91, 14.13], [-6.11, 6.39, 14.82], [-7.33, 5.47, 15.35], [0.0, 0.0, 15.35], [-8.55, 6.39, 15.87], [-5.41, 0.91, 16.57], [-6.8, 4.56, 16.57], [-8.55, 2.74, 17.26], [-4.89, 1.82, 17.79], [-7.33, 3.65, 17.79], [-6.11, 2.74, 18.32], [-7.86, 4.56, 19.01], [-9.24, 0.91, 19.01], [-6.11, 6.39, 19.71], [-7.33, 5.47, 20.23], [0.0, 0.0, 20.23], [-8.55, 6.38, 20.73], [-5.16, 0.96, 21.51], [-7.02, 4.47, 21.43], [-7.81, 2.16, 22.47], [-4.53, 1.85, 22.71], [-6.9, 3.5, 22.67], [-5.31, 3.24, 22.74], [-7.34, 4.15, 24.09], [-9.61, 1.06, 24.1], [-6.51, 6.51, 23.26], [-7.25, 5.7, 24.51], [-0.28, 6.86, 24.47], [-8.71, 6.12, 24.98], [-6.03, 6.2, 25.54], [-7.95, 3.85, 45.02], [-9.58, 1.59, 44.96], [-7.12, 1.52, 43.33], [-8.76, 6.38, 42.16], [-8.75, 2.73, 41.14], [-0.62, 0.3, 39.98], [-7.96, 0.25, 38.34], [-6.26, 2.82, 38.25], [-8.73, 2.72, 34.97], [-0.54, 0.45, 34.89], [-7.88, 0.39, 33.24], [-6.25, 2.82, 32.09], [-9.5, 1.6, 31.06], [-7.88, 4.03, 29.93], [-8.67, 6.35, 28.25], [-7.07, 1.75, 28.19], [-4.7, 1.41, 45.02], [-6.32, 6.46, 44.96], [-3.87, 6.38, 43.33], [-5.5, 3.94, 42.16], [-5.49, 0.3, 41.14], [-7.13, 5.17, 39.98], [-4.7, 5.11, 38.34], [-3.01, 0.39, 38.25], [-5.47, 0.29, 34.97], [-7.06, 5.31, 34.89], [-4.62, 5.25, 33.24], [-3.0, 0.38, 32.09], [-6.25, 6.47, 31.06], [-4.62, 1.6, 29.93], [-5.41, 3.92, 28.25], [-3.82, 6.61, 28.19], [-1.44, 6.28, 45.02], [-3.06, 4.02, 44.96], [-0.61, 3.95, 43.33], [-2.25, 1.51, 42.16], [-2.23, 5.17, 41.14], [-3.88, 2.74, 39.98], [-1.44, 2.68, 38.34], [-9.52, 5.26, 38.25], [-2.21, 5.16, 34.97], [-3.8, 2.88, 34.89], [-1.36, 2.82, 33.24], [-9.51, 5.25, 32.09], [-2.99, 4.04, 31.06], [-1.37, 6.47, 29.93], [-2.15, 1.49, 28.25], [-0.56, 4.18, 28.19]], "relaxed_positions_A": [[-0.8, 0.76, 6.82], [-3.82, 2.74, 7.49], [-5.05, 1.63, 7.87], [-2.72, 3.28, 8.45], [-1.26, 2.75, 8.6], [-3.02, 4.59, 9.27], [-4.34, 1.02, 9.25], [-1.14, 6.36, 9.93], [-2.4, 5.53, 10.48], [-9.73, 0.05, 10.44], [-3.59, 6.47, 10.97], [-0.53, 0.91, 11.68], [-1.92, 4.55, 11.67], [-3.66, 2.74, 12.38], [0.0, 1.82, 12.9], [-2.44, 3.65, 12.9], [-1.22, 2.74, 13.43], [-2.97, 4.56, 14.13], [-4.36, 0.91, 14.13], [-1.22, 6.39, 14.82], [-2.44, 5.47, 15.35], [-4.89, 0.0, 15.35], [-3.66, 6.39, 15.87], [-0.53, 0.91, 16.57], [-1.92, 4.56, 16.57], [-3.66, 2.74, 17.26], [0.0, 1.82, 17.79], [-2.44, 3.65, 17.79], [-1.22, 2.74, 18.32], [-2.97, 4.56, 19.01], [-4.36, 0.91, 19.01], [-1.22, 6.39, 19.71], [-2.44, 5.47, 20.23], [-4.89, 0.0, 20.23], [-3.66, 6.39, 20.73], [-0.29, 0.99, 21.47], [-2.18, 4.44, 21.43], [-2.93, 2.12, 22.53], [-9.37, 1.82, 22.68], [-2.0, 3.46, 22.68], [-0.42, 3.19, 22.76], [-2.41, 4.13, 24.11], [-4.9, 1.17, 24.15], [-1.16, 6.24, 23.17], [-2.35, 5.74, 24.22], [-5.26, 6.91, 24.26], [-3.86, 6.19, 23.98], [-1.55, 6.49, 25.46], [-5.68, 0.76, 6.82], [-8.7, 2.74, 7.49], [-0.17, 1.63, 7.87], [-7.6, 3.28, 8.45], [-6.15, 2.75, 8.6], [-7.91, 4.59, 9.27], [-9.23, 1.02, 9.25], [-6.03, 6.36, 9.93], [-7.28, 5.53, 10.48], [-4.84, 0.05, 10.44], [-8.48, 6.47, 10.97], [-5.41, 0.91, 11.68], [-6.8, 4.55, 11.67], [-8.55, 2.74, 12.38], [-4.89, 1.82, 12.9], [-7.33, 3.65, 12.9], [-6.11, 2.74, 13.43], [-7.86, 4.56, 14.13], [-9.24, 0.91, 14.13], [-6.11, 6.39, 14.82], [-7.33, 5.47, 15.35], [0.0, 0.0, 15.35], [-8.55, 6.39, 15.87], [-5.41, 0.91, 16.57], [-6.8, 4.56, 16.57], [-8.55, 2.74, 17.26], [-4.89, 1.82, 17.79], [-7.33, 3.65, 17.79], [-6.11, 2.74, 18.32], [-7.86, 4.56, 19.01], [-9.24, 0.91, 19.01], [-6.11, 6.39, 19.71], [-7.33, 5.47, 20.23], [0.0, 0.0, 20.23], [-8.55, 6.38, 20.73], [-5.16, 0.96, 21.51], [-7.03, 4.48, 21.43], [-7.8, 2.16, 22.46], [-4.52, 1.85, 22.7], [-6.88, 3.49, 22.67], [-5.29, 3.25, 22.72], [-7.31, 4.13, 24.1], [-9.61, 1.06, 24.1], [-6.51, 6.51, 23.25], [-7.25, 5.69, 24.49], [-0.3, 6.86, 24.44], [-8.74, 6.09, 24.9], [-6.08, 6.23, 25.54], [-7.96, 3.84, 45.01], [-9.58, 1.58, 44.95], [-7.13, 1.51, 43.32], [-8.77, 6.36, 42.15], [-8.75, 2.72, 41.13], [-0.62, 0.29, 39.97], [-7.96, 0.23, 38.33], [-6.27, 2.81, 38.24], [-8.73, 2.71, 34.96], [-0.55, 0.44, 34.88], [-7.88, 0.38, 33.23], [-6.26, 2.8, 32.08], [-9.51, 1.6, 31.06], [-7.88, 4.01, 29.9], [-8.66, 6.39, 28.34], [-7.06, 1.74, 28.1], [-4.7, 1.4, 45.01], [-6.32, 6.44, 44.95], [-3.87, 6.37, 43.32], [-5.51, 3.93, 42.15], [-5.5, 0.29, 41.13], [-7.14, 5.16, 39.97], [-4.71, 5.1, 38.33], [-3.01, 0.38, 38.24], [-5.47, 0.28, 34.96], [-7.06, 5.3, 34.88], [-4.63, 5.24, 33.23], [-3.01, 0.38, 32.08], [-6.25, 6.46, 31.06], [-4.63, 1.6, 29.9], [-5.4, 3.94, 28.25], [-3.8, 6.61, 28.17], [-1.44, 6.27, 45.01], [-3.07, 4.01, 44.95], [-0.61, 3.94, 43.32], [-2.25, 1.5, 42.15], [-2.24, 5.15, 41.13], [-3.88, 2.72, 39.97], [-1.45, 2.67, 38.33], [-9.53, 5.25, 38.24], [-2.22, 5.14, 34.96], [-3.8, 2.87, 34.88], [-1.37, 2.81, 33.23], [-9.51, 5.23, 32.08], [-2.99, 4.03, 31.06], [-1.38, 6.46, 29.92], [-2.14, 1.51, 28.26], [-0.54, 4.19, 28.13]], "largest_force_eV_per_A": 0.055}, "notes_on_the_results": {"warnings": ["Alone, the slab of SiO₂ has states deep in its gap, as a face that isn't fully reconstructed does. Its bare levels, the dipole and the work may therefore be far from a real surface's, and so may the line-up where the crystals hardly bond.", "The joined cell has rearranged, moving an atom of O in SiO₂ by 2.2 Å, and another search could end elsewhere.", "Alone, the slab of SiO₂ has rearranged, moving an atom of O by 2.1 Å, much as in the joined cell. Its bare levels are that slab's, and the work is measured against it.", "The comparison with measurements had each search's own bare slabs and joined cell, so it doesn't test a work that is found this way."]}, "run_times": ["structure search with the learned potential PET-MAD and D3 (144 atoms): 530 s on 16 vCPUs (AMD EPYC).", "r²SCAN+rVV10 potentials and edges of a bulk crystal in our DFT code (6 atoms): 6 s on 16 vCPUs (AMD EPYC).", "HSE06 band edges of a bulk crystal in our DFT code (6 atoms): 8 s on 16 vCPUs (AMD EPYC).", "r²SCAN+rVV10 relaxation of a slab in our DFT code, 3 runs (48 to 144 atoms): 79 to 487 s each on 16 vCPUs (Intel Xeon).", "r²SCAN+rVV10 single point of a slab in our DFT code, 3 runs (48 to 144 atoms): 124 to 481 s each on 16 vCPUs (Intel Xeon).", "r²SCAN+rVV10 single point of the table's slab in our DFT code (96 atoms): 311 s on 16 vCPUs (Intel Xeon).", "r²SCAN+rVV10 single point of a slab in our DFT code, 2 runs (144 atoms): 258 to 344 s each on 32 vCPUs (AMD EPYC, Intel Xeon).", "r²SCAN+rVV10 single point of a slab in our DFT code (96 atoms): 74 s on 16 vCPUs (AMD EPYC).", "r²SCAN+rVV10 single point of a slab in our DFT code (48 atoms): 330 s on 8 vCPUs (Intel Xeon).", "potentials and band edges of a bulk crystal in our DFT code, in r²SCAN+rVV10 (6 atoms): 9 s on 16 vCPUs (AMD EPYC).", "search of a film's placings with the learned potential PET-MAD and D3 (144 atoms): 86 s on 16 vCPUs (AMD EPYC).", "r²SCAN+rVV10 relaxation of a slab in our DFT code (144 atoms): 201 s on 16 vCPUs (Intel Xeon).", "HSE06 band edges of SiO₂, at listed points and over the zone, in our DFT code (6 atoms): 9 s on 16 vCPUs (AMD EPYC)."]}